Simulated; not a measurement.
{"property": "how strain changes a point defect's energies", "host": "orthorhombic Si2N2O", "formula": "Si2N2O", "defect": "B on a site of Si paired with a vacancy of O", "symbol": "B_Si–v_O", "method": "Plane-wave PAW DFT, in a supercell of 160 sites with one k-point away from Γ, Gaussian smearing of 0.01 eV and no symmetry, at 0 K and without vibrations, dispersion or spin–orbit coupling. Each charge starts from its own lowest site, structure and spin, which a search of many sites, rebonded shapes and random moves had found in r²SCAN and HSE06, without strain and with an older build. HSE06 relaxed the atoms to 0.005 eV/Å without strain, and to 0.01 at each strain of the series. DD-r²SCAN and r²SCAN each moved the atoms again, without strain. Each method has its own lattice and elastic constants, and its cutoff's middle is 510 eV in HSE06, 570 eV in DD-r²SCAN and 570 eV in r²SCAN. DD-r²SCAN is a dielectric-dependent global hybrid on r²SCAN, whose 31.1% of exact exchange is the inverse of r²SCAN's optical permittivity. Each relaxed cell was searched for lower electronic states, with an open shell's net spin held. A strained one starts from the unstrained structure and magnetic order, so another form may come lower under strain. Dipoles come from the stress less the perfect supercell's, averaged over the defect's own symmetry. Charged formation energies have Kumagai and Oba's correction, with r²SCAN's static permittivity and its slope in the strain. Their dipoles take the band edge's own slope, in place of the program's estimated offset.", "known_error": "Against measurements, and as a share of their mean size, HSE06 missed the volumes of 12 dopants in Si, Ge, GaAs and diamond by 20% on average, the pressure shifts of 16 levels in Si, Ge, GaAs and InP by 19%, and the traceless dipoles of 6 defects in Si and diamond by 26%, with every clear sign right. Most of those levels' shifts are largely the band's own. No other host was checked, and so no oxide or nitride.", "definitions": "Strain and stress are positive in tension. The conventional cell's a lies along x and its b in the plane of x and y, and tensors are listed as xx, yy, zz, yz, xz and xy. The elastic dipole is minus the formation energy's slope in the strain, with the atoms' chemical potentials fixed. The relaxation volume is that energy's slope in the pressure, where 1 Å³ is 6.24 meV/GPa. It's the crystal's change of volume at a fixed number of sites. An atom's listed neighbours are only its nearest, and may leave out bonds that are over about a tenth longer. So these volumes and the series leave out the new site that a vacancy's atom may take elsewhere, which its formation volume and enthalpy would include. A charged defect's values depend on where its electrons go, and have the Fermi level tied to the valence band's top unless they name the conduction band. Where a strain splits either edge, dipoles and slopes take its mean, while the series takes the highest valence state and the lowest conduction one. Under biaxial strain the crystal is a film on the named plane with a free face, and under uniaxial stress a bar along the named direction with free sides, both by linear elasticity. The values hold only for the printed form and its copies under the host's symmetry. Any form on an unlike site or along an unlike bond wasn't strained, though it can lie close in energy and have slopes of the other sign.", "notes": ["All the methods share a supercell and k-point that needn't have the host's symmetry. Where an unpaired electron has nearly equal orbitals to choose from, that can pick one or turn the dipole.", "At a biaxial strain of -2% in HSE06, the charge -1 may have changed its form, as an atom moved 0.54 Å and its energy is 29 meV higher than the stresses account for."], "host_crystal": {"space_group": "Cmc2_1", "a_b_c_Å": {"HSE06": [8.887, 5.506, 4.857], "DD-r²SCAN": [8.832, 5.474, 4.829], "r²SCAN": [8.885, 5.501, 4.856]}, "volume_per_atom_Å3": {"HSE06": 11.88, "DD-r²SCAN": 11.67, "r²SCAN": 11.87}, "bulk_modulus_GPa": {"HSE06": 143, "DD-r²SCAN": 147, "r²SCAN": 134}, "elastic_constants_in_HSE06_GPa": {"C11": 337, "C12": 91, "C13": 59, "C22": 260, "C23": 39, "C33": 337, "C44": 143, "C55": 64, "C66": 80}, "band_gap_eV": {"HSE06": 6.59, "DD-r²SCAN": 8.2, "r²SCAN": 5.63}, "gap_under_pressure_meV_per_GPa": {"HSE06": 57.8, "DD-r²SCAN": 63.2, "r²SCAN": 66.4}, "dipole_to_add_per_unit_charge_for_the_conduction_band_in_HSE06_eV": [11.1, 5.8, 9.1, 0.0, 0.0, 0.0]}, "states": [{"charge": 1, "net_spin_μB": 0, "structure_in_HSE06": {"point_group_within_0.1_Å": "1", "in_words": "One B has 3 N at 1.47 to 1.48 Å, and lies 0.64 Å from a site of Si, which in the perfect crystal has 4 neighbours at a mean 1.70 Å. A site of O, which in the perfect crystal has 2 neighbours at a mean 1.62 Å, is empty, with 1 Si at 2.18 Å and 1 B at 2.26 Å from its middle. The host's other largest moves are Si by 0.56 Å.", "nearest_atoms_Å": ["B 1.10 -0.22 0.14", "N 1.39 1.02 -0.59", "N 0.97 -1.50 -0.59", "N 0.99 -0.27 1.61", "Si -3.23 -0.20 0.15"]}, "Bader_charges_and_volumes_in_HSE06": "B +2.28 e and 2.3 Å³; the perfect host's N -2.39 e and 17.4 Å³; the perfect host's O -1.69 e and 17.7 Å³; the perfect host's Si +3.24 e and 3.0 Å³", "elastic_dipole_eV": {"HSE06": [-2.7, -0.8, -6.3, 0.5, 0.0, -1.1], "DD-r²SCAN": [-3.4, -0.6, -6.2, 0.5, -0.1, -1.1], "r²SCAN": [-3.3, -0.9, -6.1, 0.5, -0.1, -1.1]}, "relaxation_volume_Å3": {"HSE06": -3.5, "DD-r²SCAN": -3.5, "r²SCAN": -3.8}, "relaxation_volume_with_the_Fermi_level_at_the_conduction_band_Å3": {"HSE06": 5.8, "DD-r²SCAN": 6.7, "r²SCAN": 6.8}, "slopes_of_the_formation_energy": {"meV_per_%_of_biaxial_strain": {"(0 0 1)": {"HSE06": 17, "DD-r²SCAN": 24, "r²SCAN": 27}}, "meV_per_%_of_strain_under_uniaxial_stress": {"[1 0 0]": {"HSE06": 16, "DD-r²SCAN": 24, "r²SCAN": 23}}}}, {"charge": 0, "net_spin_μB": 1, "structure_in_HSE06": {"point_group_within_0.04_Å": "1", "in_words": "One B has 3 N at 1.47 to 1.48 Å, and lies 0.61 Å from a site of Si, which in the perfect crystal has 4 neighbours at a mean 1.70 Å. A site of O, which in the perfect crystal has 2 neighbours at a mean 1.62 Å, is empty, with 1 Si at 1.62 Å and 1 B at 2.23 Å from its middle. The largest moments, in μB, are 0.60 on Si.", "nearest_atoms_Å": ["B 1.09 -0.22 0.14", "N 1.40 1.02 -0.59", "N 0.99 -0.27 1.61", "N 0.98 -1.50 -0.60", "Si -2.67 -0.10 0.11"]}, "Bader_charges_and_volumes_in_HSE06": "B +2.28 e and 2.2 Å³", "elastic_dipole_eV": {"HSE06": [0.2, -3.5, -6.7, 0.3, -0.1, -1.4], "DD-r²SCAN": [-0.1, -3.5, -6.8, 0.4, -0.1, -1.4], "r²SCAN": [-0.2, -3.1, -6.4, 0.4, -0.1, -1.4]}, "relaxation_volume_Å3": {"HSE06": -4.0, "DD-r²SCAN": -4.0, "r²SCAN": -4.1}, "slopes_of_the_formation_energy": {"meV_per_%_of_biaxial_strain": {"(0 0 1)": {"HSE06": 13, "DD-r²SCAN": 18, "r²SCAN": 17}}, "meV_per_%_of_strain_under_uniaxial_stress": {"[1 0 0]": {"HSE06": -23, "DD-r²SCAN": -19, "r²SCAN": -16}}}}, {"charge": -1, "net_spin_μB": 0, "structure_in_HSE06": {"point_group_within_0.1_Å": "1", "in_words": "One B has 3 N at 1.48 to 1.49 Å, and lies 0.53 Å from a site of Si, which in the perfect crystal has 4 neighbours at a mean 1.70 Å. A site of O, which in the perfect crystal has 2 neighbours at a mean 1.62 Å, is empty, with 1 Si at 1.28 Å and 1 B at 2.15 Å from its middle. The host's other largest moves are Si by 0.35 Å.", "nearest_atoms_Å": ["B -1.04 -0.22 0.14", "Si 2.28 -0.04 0.08", "N -1.44 1.02 -0.59", "N -1.02 -0.28 1.62", "N -1.01 -1.51 -0.60"]}, "Bader_charges_and_volumes_in_HSE06": "B +2.27 e and 2.2 Å³", "elastic_dipole_eV": {"HSE06": [2.5, -4.4, -5.8, 0.2, -0.2, 1.5], "DD-r²SCAN": [3.1, -4.2, -5.8, 0.2, -0.3, 1.6], "r²SCAN": [2.9, -3.2, -5.0, 0.2, -0.3, 1.6]}, "relaxation_volume_Å3": {"HSE06": -3.5, "DD-r²SCAN": -3.1, "r²SCAN": -2.6}, "relaxation_volume_with_the_Fermi_level_at_the_conduction_band_Å3": {"HSE06": -12.8, "DD-r²SCAN": -13.2, "r²SCAN": -13.3}, "slopes_of_the_formation_energy": {"meV_per_%_of_biaxial_strain": {"(0 0 1)": {"HSE06": 2, "DD-r²SCAN": -5, "r²SCAN": -9}}, "meV_per_%_of_strain_under_uniaxial_stress": {"[1 0 0]": {"HSE06": -47, "DD-r²SCAN": -52, "r²SCAN": -45}}}}], "levels": [{"transition": "(+1/0)", "above_the_valence_band_eV": {"HSE06": 2.82, "DD-r²SCAN": 3.6, "r²SCAN": 2.08}, "growth_of_its_distance_from_the_valence_band_meV_per_GPa": {"HSE06": -3, "DD-r²SCAN": -4, "r²SCAN": -2}, "growth_of_its_distance_from_the_conduction_band_meV_per_GPa": {"HSE06": 61, "DD-r²SCAN": 67, "r²SCAN": 68}}, {"transition": "(0/-1)", "above_the_valence_band_eV": {"HSE06": 3.88, "DD-r²SCAN": 4.95, "r²SCAN": 3.28}, "growth_of_its_distance_from_the_valence_band_meV_per_GPa": {"HSE06": 3, "DD-r²SCAN": 6, "r²SCAN": 9}, "growth_of_its_distance_from_the_conduction_band_meV_per_GPa": {"HSE06": 54, "DD-r²SCAN": 57, "r²SCAN": 58}}], "agreement_of_the_methods": "Each of the defect's volumes and slopes has 3 methods. Of the 14 that aren't close to zero, they differ on the sign of 1 (the biaxial slope for the charge -1 on (0 0 1)), and their range is a median 20% of the largest size. They differ on the order of the charges' volumes.", "series_in_HSE06": {"hydrostatic_pressure": {"volume_change_%": [-1.5, 0.0, 1.5], "pressure_GPa": [2.08, 0.0, -2.21], "band_gap_eV": [6.716, 6.587, 6.467], "charge_+1": {"change_in_formation_energy_meV": [-51, 0, 39], "the_same_at_the_conduction_band_meV": [78, 0, -81], "mean_distance_from_B_to_its_3_nearest_N_Å": [1.469, 1.474, 1.479], "mean_distance_from_an_empty_site_of_O_to_its_neighbours_Å": [2.196, 2.219, 2.243]}, "charge_0": {"change_in_formation_energy_meV": [-56, 0, 52], "mean_distance_from_B_to_its_3_nearest_N_Å": [1.472, 1.477, 1.482], "mean_distance_from_an_empty_site_of_O_to_its_neighbours_Å": [1.905, 1.929, 1.954]}, "charge_-1": {"change_in_formation_energy_meV": [-44, 0, 48], "mean_distance_from_B_to_its_3_nearest_N_Å": [1.484, 1.486, 1.49], "mean_distance_from_an_empty_site_of_O_to_its_neighbours_Å": [1.682, 1.713, 1.743]}, "(+1/0)_above_the_valence_band_eV": [2.815, 2.82, 2.833], "(0/-1)_above_the_valence_band_eV": [3.891, 3.879, 3.875]}, "biaxial_strain_on_(0 0 1)": {"strain_%": [-2.0, -1.0, 0.0, 1.0, 2.0], "stress_GPa": [-6.86, -3.59, 0.0, 3.87, 7.85], "volume_change_per_unit_strain": 1.71, "band_gap_eV": [6.892, 6.735, 6.587, 6.447, 6.306], "rise_of_the_valence_top_beyond_its_mean_slope_meV": [-27, -7, 0, -6, -22], "charge_+1": {"change_in_formation_energy_meV": [-124, -39, 0, -8, -56], "the_same_at_the_conduction_band_meV": [181, 109, 0, -149, -338], "mean_distance_from_B_to_its_3_nearest_N_Å": [1.469, 1.471, 1.474, 1.478, 1.483], "mean_distance_from_an_empty_site_of_O_to_its_neighbours_Å": [2.12, 2.168, 2.219, 2.271, 2.319]}, "charge_0": {"change_in_formation_energy_meV": [-78, -27, 0, -1, -31], "mean_distance_from_B_to_its_3_nearest_N_Å": [1.472, 1.474, 1.477, 1.481, 1.485], "mean_distance_from_an_empty_site_of_O_to_its_neighbours_Å": [1.834, 1.879, 1.929, 1.981, 2.031]}, "charge_-1": {"change_in_formation_energy_meV": [-94, -10, 0, -6, -33], "mean_distance_from_B_to_its_3_nearest_N_Å": [1.557, 1.49, 1.486, 1.487, 1.49], "mean_distance_from_an_empty_site_of_O_to_its_neighbours_Å": [1.393, 1.642, 1.713, 1.772, 1.827]}, "(+1/0)_above_the_valence_band_eV": [2.865, 2.832, 2.82, 2.827, 2.845], "(0/-1)_above_the_valence_band_eV": [3.864, 3.896, 3.879, 3.874, 3.877]}, "uniaxial_stress_along_[1 0 0]": {"strain_%": [-1.0, 0.0, 1.0], "stress_GPa": [-2.97, 0.0, 3.0], "volume_change_per_unit_strain": 0.53, "band_gap_eV": [6.659, 6.587, 6.501], "charge_+1": {"change_in_formation_energy_meV": [-25, 0, 5], "the_same_at_the_conduction_band_meV": [46, 0, -81], "mean_distance_from_B_to_its_3_nearest_N_Å": [1.475, 1.474, 1.473], "mean_distance_from_an_empty_site_of_O_to_its_neighbours_Å": [2.181, 2.219, 2.256]}, "charge_0": {"change_in_formation_energy_meV": [12, 0, -33], "mean_distance_from_B_to_its_3_nearest_N_Å": [1.478, 1.477, 1.476], "mean_distance_from_an_empty_site_of_O_to_its_neighbours_Å": [1.89, 1.929, 1.966]}, "charge_-1": {"change_in_formation_energy_meV": [33, 0, -58], "mean_distance_from_B_to_its_3_nearest_N_Å": [1.491, 1.486, 1.483], "mean_distance_from_an_empty_site_of_O_to_its_neighbours_Å": [1.661, 1.713, 1.758]}, "(+1/0)_above_the_valence_band_eV": [2.857, 2.82, 2.782], "(0/-1)_above_the_valence_band_eV": [3.9, 3.879, 3.854]}}, "run_times": ["HSE06 relaxation and search for lower states of the perfect supercell, in the DFT code (160 atoms): 24 s on one H200.", "HSE06 relaxation and search for lower states, in the DFT code, 3 runs (159 atoms): 24 to 33 s each on one H100.", "HSE06 relaxations and searches for lower states under strain of the perfect supercell, in the DFT code, 3 runs (160 atoms): 44 to 80 s each on one H200.", "HSE06 relaxations and searches for lower states under strain, in the DFT code, 3 runs (159 atoms): 140 to 203 s each on one H100.", "DD-r²SCAN relaxation and search for lower states of the perfect supercell, in the DFT code (160 atoms): 47 s on one H200.", "DD-r²SCAN relaxation and search for lower states, in the DFT code, 3 runs (159 atoms): 33 to 35 s each on one H100.", "r²SCAN relaxation and search for lower states of the perfect supercell, in the DFT code (160 atoms): 101 s on 8 vCPUs (AMD EPYC).", "r²SCAN relaxation and search for lower states, in the DFT code, 3 runs (159 atoms): 108 to 346 s each on 8 vCPUs (AMD EPYC, Intel Xeon)."]}